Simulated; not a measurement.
{"series": "Ordered monolayers: R = butyl; bare wurtzite ZnO(10-10); 2.98 molecules per nm²", "what_changes": "the head", "about": "These values are gathered from the members' own records, and the series may have further members that aren't given here. A pair of members is compared in the methods that have both. The methods disagree on it if two put it in opposite orders, each by more than any stated margin, and it's otherwise too close to tell if one is within that margin. Signs are counted likewise. A percentage is null where the mean size is within the margin. Agreement between methods doesn't show that they're right.", "quantities": [{"quantity": "the energy of the equation, per molecule, in eV", "methods_and_checks": ["Plane-wave PAW DFT in VASP 6.6.1, at 0 K with no vibrations. rev-vdW-DF2 relaxed the structures, and r²SCAN+rVV10, optB88-vdW and BEEF-vdW are single points on those. These calculations missed our marks against measured monolayers, as their changes of work function are off by 69 to 87%, mostly too negative, and their energies are unchecked. A second, harder search of 55 random layers found a packing over 0.1 eV lower for 3 of them, by up to 0.3 eV (16%). It moved their changes of work function, which depend strongly on the packing, by about 0.14 eV (12%) on average, and by up to 1.6 eV."], "members": [{"member": "R–COOH → RCOO* + H*", "rev-vdW-DF2": -2.6, "r²SCAN+rVV10": -2.83, "optB88-vdW": -2.87, "BEEF-vdW": -2.41}, {"member": "R–NH₂ → RNH₂*", "rev-vdW-DF2": -1.81, "r²SCAN+rVV10": -1.97, "optB88-vdW": -2.02, "BEEF-vdW": -1.38}, {"member": "R–OH → RO* + H*", "rev-vdW-DF2": -1.7, "r²SCAN+rVV10": -1.86, "optB88-vdW": -1.9, "BEEF-vdW": -1.35}, {"member": "R–PO(OH)₂ → RPO₃H* + H*", "rev-vdW-DF2": -3.53, "r²SCAN+rVV10": -3.81, "optB88-vdW": -3.79, "BEEF-vdW": -3.18}, {"member": "R–SH → RS* + H*", "rev-vdW-DF2": -2.18, "r²SCAN+rVV10": -2.35, "optB88-vdW": -2.36, "BEEF-vdW": -1.96}, {"member": "R–SO₃H → RSO₃* + H*", "rev-vdW-DF2": -3.05, "r²SCAN+rVV10": -3.34, "optB88-vdW": -3.35, "BEEF-vdW": -2.83}], "agreement": {"margin": 0.1, "all methods": {"on_each_member's_sign": {"agree": 6, "disagree": 0}, "on_each_pair's_order": {"agree": 14, "disagree": 0, "too_close_to_tell": 1}}, "r²SCAN+rVV10 against rev-vdW-DF2": {"on_each_member's_sign": {"agree": 6, "disagree": 0}, "on_each_pair's_order": {"agree": 15, "disagree": 0}, "mean_difference": -0.215, "mean_absolute_difference_as_percent_of_the_mean_size": 8.7, "mean_absolute_difference_in_changes_between_members_as_percent_of_their_mean_size": 8.1}, "optB88-vdW against rev-vdW-DF2": {"on_each_member's_sign": {"agree": 6, "disagree": 0}, "on_each_pair's_order": {"agree": 15, "disagree": 0}, "mean_difference": -0.237, "mean_absolute_difference_as_percent_of_the_mean_size": 9.5, "mean_absolute_difference_in_changes_between_members_as_percent_of_their_mean_size": 6.5}, "BEEF-vdW against rev-vdW-DF2": {"on_each_member's_sign": {"agree": 6, "disagree": 0}, "on_each_pair's_order": {"agree": 14, "disagree": 0, "too_close_to_tell": 1}, "mean_difference": 0.293, "mean_absolute_difference_as_percent_of_the_mean_size": 11.8, "mean_absolute_difference_in_changes_between_members_as_percent_of_their_mean_size": 12.9}}}, {"quantity": "the change of work function, in eV", "methods_and_checks": ["Plane-wave PAW DFT in VASP 6.6.1, at 0 K with no vibrations. rev-vdW-DF2 relaxed the structures, and r²SCAN+rVV10, optB88-vdW and BEEF-vdW are single points on those. These calculations missed our marks against measured monolayers, as their changes of work function are off by 69 to 87%, mostly too negative, and their energies are unchecked. A second, harder search of 55 random layers found a packing over 0.1 eV lower for 3 of them, by up to 0.3 eV (16%). It moved their changes of work function, which depend strongly on the packing, by about 0.14 eV (12%) on average, and by up to 1.6 eV."], "members": [{"member": "R–COOH → RCOO* + H*", "rev-vdW-DF2": -0.83, "r²SCAN+rVV10": -0.77, "optB88-vdW": -0.82, "BEEF-vdW": -0.73}, {"member": "R–NH₂ → RNH₂*", "rev-vdW-DF2": -2.05, "r²SCAN+rVV10": -2.05, "optB88-vdW": -2.06, "BEEF-vdW": -2.03}, {"member": "R–OH → RO* + H*", "rev-vdW-DF2": -0.8, "r²SCAN+rVV10": -0.76, "optB88-vdW": -0.8, "BEEF-vdW": -0.69}, {"member": "R–PO(OH)₂ → RPO₃H* + H*", "rev-vdW-DF2": -0.52, "r²SCAN+rVV10": -0.43, "optB88-vdW": -0.51, "BEEF-vdW": -0.4}, {"member": "R–SH → RS* + H*", "rev-vdW-DF2": -1.32, "r²SCAN+rVV10": -1.27, "optB88-vdW": -1.31, "BEEF-vdW": -1.23}, {"member": "R–SO₃H → RSO₃* + H*", "rev-vdW-DF2": 0.27, "r²SCAN+rVV10": 0.36, "optB88-vdW": 0.28, "BEEF-vdW": 0.37}], "agreement": {"margin": 0.3, "all methods": {"on_each_member's_sign": {"agree": 5, "disagree": 0, "too_close_to_tell": 1}, "on_each_pair's_order": {"agree": 13, "disagree": 0, "too_close_to_tell": 2}}, "r²SCAN+rVV10 against rev-vdW-DF2": {"on_each_member's_sign": {"agree": 5, "disagree": 0, "too_close_to_tell": 1}, "on_each_pair's_order": {"agree": 13, "disagree": 0, "too_close_to_tell": 2}, "mean_difference": 0.055, "mean_absolute_difference_as_percent_of_the_mean_size": 5.7, "mean_absolute_difference_in_changes_between_members_as_percent_of_their_mean_size": 4.3}, "optB88-vdW against rev-vdW-DF2": {"on_each_member's_sign": {"agree": 5, "disagree": 0, "too_close_to_tell": 1}, "on_each_pair's_order": {"agree": 13, "disagree": 0, "too_close_to_tell": 2}, "mean_difference": 0.005, "mean_absolute_difference_as_percent_of_the_mean_size": 0.9, "mean_absolute_difference_in_changes_between_members_as_percent_of_their_mean_size": 0.9}, "BEEF-vdW against rev-vdW-DF2": {"on_each_member's_sign": {"agree": 5, "disagree": 0, "too_close_to_tell": 1}, "on_each_pair's_order": {"agree": 13, "disagree": 0, "too_close_to_tell": 2}, "mean_difference": 0.09, "mean_absolute_difference_as_percent_of_the_mean_size": 9.3, "mean_absolute_difference_in_changes_between_members_as_percent_of_their_mean_size": 4.0}}}]}